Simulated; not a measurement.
{"formula": "La7Hf", "space_group": "Fm-3m", "property": "Bader charges", "method": {"name": "r²SCAN, with Bader's analysis of the density", "program": "our DFT code", "known_error": "In our tests on over 100 crystals, our DFT code's and VASP's mean charges of an element differed by 0.01 e in the median, and by about 0.3 e at most, in perchlorates, where our DFT code's match a calculation with all the electrons."}, "notes": ["Sites are numbered by element in the order of the structure's list, and are given only where an element's atoms differ by 0.05 e or more.", "A Bader charge is not an oxidation state: in a salt it's usually smaller, and in an alloy it also counts how the atoms share the space.", "Our own script averages the atoms' charges, and gives any maximum of the density on a bond between two like atoms of a non-metal or metalloid to those atoms.", "The values leave out spin–orbit coupling."], "caution": "Some of these results are doubtful; see the notes after them.", "structure": {"cell": {"a": 10.312}, "sites": [["La", "4a", 0, 0, 0], ["La", "24d", 0, 0.25, 0.25], ["Hf", "4b", 0.5, 0.5, 0.5]], "relaxed_in": "r²SCAN", "starting_structure": "a guess, made by putting other elements into a known structure and scaling its cell"}, "values": {"mean_charges_e": null}, "ground_state": {"method": "r²SCAN", "program": "our DFT code", "energy_above_hull_meV_per_atom": 133, "magnetic_order": "antiferromagnetic", "kind_of_order_is_decided_in_this_method": false}, "notes_on_the_results": {"notes": ["A run for this analysis departs from the ground state's: a moment differs by 0.25 μB. So one of the two isn't converged, or they are in different states. For that reason its figures, which follow, don't count as the crystal's values.", "Bader charges, in e, as each element's mean: La +0.18 and Hf −1.27.", "Where an element's atoms differ, their charges by site are: La1 −0.04 and La2 +0.22.", "The atoms' regions have mean volumes, in Å³, of: La 33.0 and Hf 43.2.", "The remaining notes are on the crystal's structure and ground state.", "The magnetic order is undecided, since the lowest states are too close to rank with confidence. Only some starts reach its moments, and DFT often gives such a metal moments that the real one lacks, so this one's may not be real."]}, "run_times": {"this_property": ["Our DFT code, r²SCAN single point with Bader charges, 2 runs (16 atoms, 256 k-points, spin-polarised): 1.8 min each on 16 vCPUs (AMD EPYC)."]}}